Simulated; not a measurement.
{"formula": "KIn(CO3)2", "space_group": "R-3", "property": "lattice thermal conductivity", "of": {"temperature_K": 300}, "method": {"name": "the phonons' Boltzmann equation with three-phonon, four-phonon and isotope scattering, and wave-like tunnelling between branches, on forces from r²SCAN", "program": "The DFT code, and phono3py 4.13, with our own scripts for the force constants, the four-phonon rates and the isotopes' scattering", "known_error": "In our test of r²SCAN near 300 K on 44 crystals that are bonded in three dimensions, it lay typically 13% above single crystals' measured values and 50% above polycrystals', and one in ten was off by a factor of 2. Our first tests had four-phonon rates from the quartic constants alone. With this record's method, on r²SCAN's or r²SCAN+rVV10's forces from the DFT code, 68 crystals' conductivities near 300 K lay a median of 12% above their measured values, and missed them by a factor of 1.3 on average. Most of those have no molecular ion."}, "notes": ["The crystal is taken as perfectly ordered, and any mixing of its elements on one kind of site, as in a solid solution, would usually lower the conductivity, and greatly if their masses differ widely.", "The conductivity is a mean over directions, for the perfect lattice as it is at 0 K, whether or not that survives to this temperature.", "The force constants were fitted to the forces in 142 randomly displaced supercells, with Born charges found by perturbation theory with r²SCAN.", "The strongest bonds set the cubic forces' share, which says little of a loosely held atom.", "The carriers' medians are weighted by the heat that each mode carries, and that of the free path needn't be the product of the other two. These medians follow whichever modes still carry the heat, so more scattering can raise them.", "The carriers' speed along a direction is only its part that way, and the figures that name no direction are of the mean.", "Branches are counted from the lowest at each wavevector.", "The phonons' mesh has 1,089 wavevectors, and a listed mode's share of the heat is that of all its equivalent wavevectors together. The modes nearest Γ also stand for the longer waves that the mesh misses, so their shares, and those of the lowest frequencies, depend on the mesh.", "Tunnelling between branches is in the conductivity, and is left out of the shares of the heat and of the medians.", "Wavevectors q are in the reciprocal axes of the conventional cell.", "The remaining notes are on the crystal's structure and ground state.", "The gap in r²SCAN is typically 20 to 30% too narrow, by our tests."], "values": {"conductivity_W_per_m_K": 3.0, "conductivity_by_axis_W_per_m_K": {"a": 3.9, "b": 3.9, "c": 1.4}, "isotopically_pure_conductivity_W_per_m_K": 3.0, "conductivity_in_100_nm_grains_W_per_m_K": 2.4, "conductivity_by_axis_within_one_100_nm_grain_W_per_m_K": {"a": 3.0, "b": 3.0, "c": 1.1}, "frequency_below_which_heat_is_carried_in_100_nm_grains_cm-1": {"50%": 69, "90%": 149}, "percent_of_heat_by_the_lowest_three_branches_in_100_nm_grains": 80, "lattice_thermal_diffusivity_mm2_per_s": 1.5, "isochoric_heat_capacity_MJ_per_m3_K": 2.01, "heat_carriers": {"median_free_path_nm": 17, "median_speed_km_per_s": 2.5, "median_lifetime_ps": 5.7, "percent_of_heat_capacity_that_carries_half_the_heat": 1.4}, "heat_carriers_along_the_best_direction": {"median_speed_km_per_s": 2.2, "median_lifetime_ps": 5.6, "percent_of_heat_capacity_that_carries_half_the_heat": 0.92}, "heat_carriers_along_the_worst_direction": {"median_speed_km_per_s": 1.4, "median_lifetime_ps": 7.2, "percent_of_heat_capacity_that_carries_half_the_heat": 0.62}, "frequency_below_which_heat_is_carried_cm-1": {"50%": 61, "90%": 136}, "percent_of_heat_by_frequency_cm-1": {"0 to 20": 3, "20 to 40": 21, "40 to 60": 25, "60 to 80": 20, "80 to 100": 13, "100 to 120": 6, "120 to 140": 3, "140 to 160": 3, "160 to 180": 2, "over 180": 4}, "percent_of_heat_by_branch": {"1": 18, "2": 40, "3": 26, "4": 2, "5": 3, "6": 2, "7 to 30": 9}, "modes_that_carry_the_most_heat": [{"branch": 3, "at": "q = (1/11, 0, 0)", "equivalent_wavevectors": 6, "frequency_cm-1": 42, "speed_km_per_s": 5.9, "lifetime_ps": 13, "percent_of_heat": 5.3}, {"branch": 2, "at": "q = (1/11, 0, 0)", "equivalent_wavevectors": 6, "frequency_cm-1": 25, "speed_km_per_s": 3.5, "lifetime_ps": 35, "percent_of_heat": 5.1}, {"branch": 2, "at": "q = (1/11, 0, 1/3)", "equivalent_wavevectors": 6, "frequency_cm-1": 24, "speed_km_per_s": 2.9, "lifetime_ps": 46, "percent_of_heat": 3.8}, {"branch": 3, "at": "q = (0, 1/11, 1/3)", "equivalent_wavevectors": 6, "frequency_cm-1": 44, "speed_km_per_s": 5.1, "lifetime_ps": 8.5, "percent_of_heat": 2.1}, {"branch": 1, "at": "q = (1/11, 0, 0)", "equivalent_wavevectors": 6, "frequency_cm-1": 16, "speed_km_per_s": 2.3, "lifetime_ps": 30, "percent_of_heat": 1.9}, {"branch": 1, "at": "q = (1/11, 0, 1/3)", "equivalent_wavevectors": 6, "frequency_cm-1": 21, "speed_km_per_s": 2.3, "lifetime_ps": 38, "percent_of_heat": 1.9}, {"branch": 2, "at": "q = (0, 1/11, 1/3)", "equivalent_wavevectors": 6, "frequency_cm-1": 31, "speed_km_per_s": 3.5, "lifetime_ps": 14, "percent_of_heat": 1.7}, {"branch": 1, "at": "q = (0, 1/11, 1/3)", "equivalent_wavevectors": 6, "frequency_cm-1": 23, "speed_km_per_s": 2.5, "lifetime_ps": 24, "percent_of_heat": 1.5}], "heat_capacity_weighted_anharmonic_linewidth_percent_of_frequency": 2.6, "cubic_forces_at_classical_thermal_displacements_percent_of_harmonic": 14, "four_phonon_percent_of_heat_carrying_phonons_scattering": 9, "tunnelling_percent_of_conductivity": 7}, "structure": {"cell": {"a": 4.963, "c": 18.552}, "sites": [["K", "3a", 0, 0, 0], ["In", "3b", 0, 0, 0.5], ["C", "6c", 0, 0, 0.2317], ["O", "18f", 0.0328, 0.2737, 0.2334]], "relaxed_in": "r²SCAN", "starting_structure": "a guess, made by putting other elements into another crystal's structure, and relaxing or resizing it with learned potentials"}, "ground_state": {"method": "r²SCAN", "program": "dft", "energy_above_hull_meV_per_atom": 0, "magnetic_order": "none"}, "notes_on_the_results": {"notes": ["The isotopes' scattering is by Tamura's formula, with each atom's density of modes from our own sum over 33,333 wavevectors, in place of phono3py's widths.", "The four-phonon rates are our own sum of the golden rule. Beside the quartic constants, their amplitude has the cubic ones in second order, which cancel much of the quartic term where stiff bonds swing.", "Resonances, which the three-phonon rates already count, are subtracted from the four-phonon ones, and a rate that then falls below zero is set to zero.", "The conductivity along c may not be converged, since the mesh of phonons has no more wavevectors along c than the coarser one that checks it.", "The conductivity would be 10% higher without four-phonon scattering, and 1% lower in the relaxation-time approximation.", "Our own correction for the longest sound waves, which phono3py's mesh samples poorly, gives 11% of the conductivity.", "The grains' walls are taken to scatter every phonon. The conductivity in grains includes 0.21 W/(m K) of tunnelling, which was calculated again with the walls' scattering added to the modes' widths. The values by axis within one grain include tunnelling.", "Tunnelling isn't calculated again for the mean values without four-phonon scattering and with one isotope of each element, but is held at 0.21 W/(m K).", "By the fitted force constants, the lowest optical mode at Γ is 106 cm⁻¹, moving the atoms mostly perpendicular to c, with 63% of its kinetic energy on K, 25% on O and 11% on In; and the lowest mode of the waves that double the cell, at q = (0, 0, 3/2), is 46 cm⁻¹, moving the atoms mostly perpendicular to c, with 51% of its kinetic energy on In and 40% on O. A mode can be low because its atoms are heavy, so these shares needn't show which atom is held most loosely.", "A separate calculation of its harmonic spectrum, by frozen waves, found no imaginary mode at its own wavevectors."]}, "run_times": {"this_property": ["Drawing of randomly displaced supercells: 2 s on 4 vCPUs (Intel Xeon).", "r²SCAN single point, 144 runs: from 7 s (30 atoms, 6 k-points) to 49 s (50 atoms, 4 k-points) on 4 vCPUs (Intel Xeon), summing to 45 min.", "r²SCAN single point, 2 runs (50 atoms, 12 k-points): 12 to 17 s each on 16 vCPUs (Intel Xeon).", "r²SCAN DFPT permittivity and Born charges with their ground state (10 atoms, 81 k-points, further k-points of its own for the field's response): 9 s on 16 vCPUs (Intel Xeon).", "phono3py and our own script, phonon Boltzmann transport with three-phonon scattering and randomly sampled four-phonon processes, after a fit of force constants to given forces (10 atoms, 1,089 three-phonon q-points): 22 min on 16 vCPUs (AMD EPYC).", "Together these used 9.1 vCPU-hours."]}}